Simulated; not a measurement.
{"series": "Reactions with HN(CH3)2 in the gas: protolysis, by its H–N(CH3)2, at a precursor's acac", "what_changes": "the precursor, which may be a fragment of one or the product of its earlier exchanges, and may never have been made", "about": "These values are gathered from the members' own records, and the series may have further members that aren't given here. A pair of members is compared in the methods that have both. The methods disagree on it if two put it in opposite orders, each by more than any stated margin, and it's otherwise too close to tell if one is within that margin. Signs are counted likewise. A percentage is null where the mean size is within the margin. Agreement between methods doesn't show that they're right.", "quantities": [{"quantity": "the reaction's enthalpy at 298 K, in kJ/mol", "methods_and_checks": ["Single points in def2-TZVPD in PySCF, on ωB97X-D3(BJ) structures (or in a few cases ωB97X-V's) that the learned potential OrbMol-v2 proposed, with harmonic thermal terms. Each is one reaction of free molecules in the gas, which was listed by rule, and the pair may react faster in another way. Against measurements on small molecules, ωB97M-V missed three of our five marks. Its reaction enthalpies are off by 7 kJ/mol on average (8%) in 27 cases with no transition metal, which passed, and by 20 (24%) in 14 with one, which missed. Its 16 rates of abstraction are off threefold on average, which passed. Its 12 other rates are off twentyfold, and their changes between like cases by 106%, which missed. The worst are its only two of transition metals: Ti(NMe2)4 with NH3 is ten million times too slow, for no known reason, and Fe(CO)4 with H2, which changes spin, 20,000 times too fast. Its 20 activation energies are off by 7 kJ/mol (42%), which missed. In that order CCSD(T), which lacks that Ti case, is off by 6%, 16%, elevenfold, eightfold and 21%. Four more cases have no calculated rate. Nearly all the rates are of silanes and germanes, and none is of Mo, W, Ru, Rh or Ir, nor of an exchange between centres, a silylation, an addition to an oxo or a transfer of O."], "members": [{"member": "Co(acac)2 + HN(CH3)2 → Co(N(CH3)2)(acac) + Hacac (acac is acetylacetonate, C5H7O2) (Co(acac)2 as a quartet) (Co(N(CH3)2)(acac) as a quartet)", "ωB97M-V": 157.2, "PW6B95-D3(BJ)": 151.7, "PBE0-D3(BJ)": 144.3, "r²SCAN-D4": 137.4}, {"member": "Cu(acac)2 + HN(CH3)2 → Cu(N(CH3)2)(acac) + Hacac (acac is acetylacetonate, C5H7O2)", "ωB97M-V": 90.6, "PW6B95-D3(BJ)": 87.0, "PBE0-D3(BJ)": 80.3, "r²SCAN-D4": 75.3}, {"member": "Ir(acac)(CO)2 + HN(CH3)2 → Ir(N(CH3)2)(CO)2 + Hacac (acac is acetylacetonate, C5H7O2)", "note": "Its own record has doubts.", "ωB97M-V": 128.5, "PW6B95-D3(BJ)": 120.2, "PBE0-D3(BJ)": 112.6, "r²SCAN-D4": 111.7}, {"member": "Ir(acac)(cod) + HN(CH3)2 → Ir(N(CH3)2)(cod) + Hacac (acac is acetylacetonate, C5H7O2) (cod is 1,5-cyclooctadiene, C8H12)", "ωB97M-V": 167.1, "PW6B95-D3(BJ)": 159.8, "PBE0-D3(BJ)": 152.6, "r²SCAN-D4": 157.1}, {"member": "MoO2(acac)2 + HN(CH3)2 → MoO2(N(CH3)2)(acac) + Hacac (acac is acetylacetonate, C5H7O2)", "ωB97M-V": 50.0, "PW6B95-D3(BJ)": 43.8, "PBE0-D3(BJ)": 33.5, "r²SCAN-D4": 41.0}, {"member": "Ni(acac)2 + HN(CH3)2 → Ni(N(CH3)2)(acac) + Hacac (acac is acetylacetonate, C5H7O2) (Ni(acac)2 as a triplet) (Ni(N(CH3)2)(acac) as a triplet)", "note": "Its own record has doubts.", "ωB97M-V": 116.8, "PW6B95-D3(BJ)": 109.3, "PBE0-D3(BJ)": 104.1, "r²SCAN-D4": 94.0}, {"member": "Pt(acac)2 + HN(CH3)2 → Pt(N(CH3)2)(acac) + Hacac (acac is acetylacetonate, C5H7O2)", "note": "Its own record has doubts.", "ωB97M-V": 145.3, "PBE0-D3(BJ)": 132.2, "r²SCAN-D4": 126.7}, {"member": "Rh(acac)(cod) + HN(CH3)2 → Rh(N(CH3)2)(cod) + Hacac (acac is acetylacetonate, C5H7O2) (cod is 1,5-cyclooctadiene, C8H12)", "ωB97M-V": 161.0, "PW6B95-D3(BJ)": 153.2, "PBE0-D3(BJ)": 145.9, "r²SCAN-D4": 149.4}, {"member": "Ru(acac)2(CO)2 + HN(CH3)2 → Ru(N(CH3)2)(acac)(CO)2 + Hacac (acac is acetylacetonate, C5H7O2)", "ωB97M-V": 140.9, "PW6B95-D3(BJ)": 124.8, "PBE0-D3(BJ)": 114.0, "r²SCAN-D4": 118.4}], "agreement": {"margin": 4.0, "all methods": {"on_each_member's_sign": {"agree": 9, "disagree": 0}, "on_each_pair's_order": {"agree": 34, "disagree": 0, "too_close_to_tell": 2}}, "PBE0-D3(BJ) against ωB97M-V": {"on_each_member's_sign": {"agree": 9, "disagree": 0}, "on_each_pair's_order": {"agree": 34, "disagree": 0, "too_close_to_tell": 2}, "mean_difference": -15.3, "mean_absolute_difference_as_percent_of_the_mean_size": 11.9, "mean_absolute_difference_in_changes_between_members_as_percent_of_their_mean_size": 11.0}, "r²SCAN-D4 against ωB97M-V": {"on_each_member's_sign": {"agree": 9, "disagree": 0}, "on_each_pair's_order": {"agree": 35, "disagree": 0, "too_close_to_tell": 1}, "mean_difference": -16.3, "mean_absolute_difference_as_percent_of_the_mean_size": 12.6, "mean_absolute_difference_in_changes_between_members_as_percent_of_their_mean_size": 14.5}, "PW6B95-D3(BJ) against ωB97M-V": {"on_each_member's_sign": {"agree": 8, "disagree": 0}, "on_each_pair's_order": {"agree": 27, "disagree": 0, "too_close_to_tell": 1}, "mean_difference": -7.79, "mean_absolute_difference_as_percent_of_the_mean_size": 6.2, "mean_absolute_difference_in_changes_between_members_as_percent_of_their_mean_size": 8.2}}}, {"quantity": "the enthalpy of the fastest path's highest saddle over the free reactants at 298 K, in kJ/mol", "methods_and_checks": ["Single points in def2-TZVPD in PySCF, on ωB97X-D3(BJ) structures (or in a few cases ωB97X-V's) that the learned potential OrbMol-v2 proposed, with harmonic thermal terms. Each is one reaction of free molecules in the gas, which was listed by rule, and the pair may react faster in another way. Against measurements on small molecules, ωB97M-V missed three of our five marks. Its reaction enthalpies are off by 7 kJ/mol on average (8%) in 27 cases with no transition metal, which passed, and by 20 (24%) in 14 with one, which missed. Its 16 rates of abstraction are off threefold on average, which passed. Its 12 other rates are off twentyfold, and their changes between like cases by 106%, which missed. The worst are its only two of transition metals: Ti(NMe2)4 with NH3 is ten million times too slow, for no known reason, and Fe(CO)4 with H2, which changes spin, 20,000 times too fast. Its 20 activation energies are off by 7 kJ/mol (42%), which missed. In that order CCSD(T), which lacks that Ti case, is off by 6%, 16%, elevenfold, eightfold and 21%. Four more cases have no calculated rate. Nearly all the rates are of silanes and germanes, and none is of Mo, W, Ru, Rh or Ir, nor of an exchange between centres, a silylation, an addition to an oxo or a transfer of O."], "members": [{"member": "Cu(acac)2 + HN(CH3)2 → Cu(N(CH3)2)(acac) + Hacac (acac is acetylacetonate, C5H7O2)", "ωB97M-V": 73.7, "PW6B95-D3(BJ)": 75.0, "PBE0-D3(BJ)": 69.2, "r²SCAN-D4": 60.4}, {"member": "Ir(acac)(CO)2 + HN(CH3)2 → Ir(N(CH3)2)(CO)2 + Hacac (acac is acetylacetonate, C5H7O2)", "note": "Its own record has doubts.", "ωB97M-V": 94.1, "PW6B95-D3(BJ)": 95.1, "PBE0-D3(BJ)": 85.5, "r²SCAN-D4": 79.1}, {"member": "MoO2(acac)2 + HN(CH3)2 → MoO2(N(CH3)2)(acac) + Hacac (acac is acetylacetonate, C5H7O2)", "ωB97M-V": 7.7, "PW6B95-D3(BJ)": 11.5, "PBE0-D3(BJ)": 7.6, "r²SCAN-D4": 8.6}, {"member": "Pt(acac)2 + HN(CH3)2 → Pt(N(CH3)2)(acac) + Hacac (acac is acetylacetonate, C5H7O2)", "note": "Its own record has doubts.", "ωB97M-V": 85.6, "PW6B95-D3(BJ)": 94.8, "PBE0-D3(BJ)": 88.9, "r²SCAN-D4": 91.4}], "agreement": {"margin": 4.0, "all methods": {"on_each_member's_sign": {"agree": 4, "disagree": 0}, "on_each_pair's_order": {"agree": 5, "disagree": 1}}, "PW6B95-D3(BJ) against ωB97M-V": {"on_each_member's_sign": {"agree": 4, "disagree": 0}, "on_each_pair's_order": {"agree": 5, "disagree": 0, "too_close_to_tell": 1}, "mean_difference": 3.83, "mean_absolute_difference_as_percent_of_the_mean_size": 5.9, "mean_absolute_difference_in_changes_between_members_as_percent_of_their_mean_size": 10.0}, "PBE0-D3(BJ) against ωB97M-V": {"on_each_member's_sign": {"agree": 4, "disagree": 0}, "on_each_pair's_order": {"agree": 5, "disagree": 0, "too_close_to_tell": 1}, "mean_difference": -2.47, "mean_absolute_difference_as_percent_of_the_mean_size": 6.3, "mean_absolute_difference_in_changes_between_members_as_percent_of_their_mean_size": 14.8}, "r²SCAN-D4 against ωB97M-V": {"on_each_member's_sign": {"agree": 4, "disagree": 0}, "on_each_pair's_order": {"agree": 5, "disagree": 1}, "mean_difference": -5.4, "mean_absolute_difference_as_percent_of_the_mean_size": 13.4, "mean_absolute_difference_in_changes_between_members_as_percent_of_their_mean_size": 28.3}}}]}